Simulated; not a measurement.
{"material": "Fm-3m KI(100) on Fddd Ag₂SO₄(111)", "family": "junctions of semiconductors and insulators", "design": {"substrate": "Ag2SO4", "film": "KI", "fit": 1}, "method": "One abrupt interface between two stoichiometric slabs in vacuum, at 0 K, with the film strained to the substrate. Indices are on the axes of each space group's standard setting. Each crystal was relaxed beforehand in r²SCAN+rVV10 in VASP. The learned potential PET-MAD ranked its faces and endings, and with D3 chose the arrangement, and but for magnetic metals and some other magnets set the film's thinning and inner displacements and each slab's far face, which DFT holds as they are. r²SCAN+rVV10 in our DFT code (PAW, 480 eV, dipole correction) relaxed up to 6 Å on each side of the interface, and the same atoms of each slab alone, for up to three pairs of endings. The values are those of the pair with the highest work of separation less the cost of its two cuts, which is the potential's less what the bare slabs gain in DFT. Band edges are those of the unstrained bulk crystals in HSE06, plus any spin–orbit shift from r²SCAN in VASP, lined up by the atoms' potentials in each slab's middle, and followed to the interface along any field there.", "check_against_measurements": {"summary": "The valence offsets were compared with published measurements on 103 pairs, whatever face was measured, and the conduction offsets on 40, many of them derived from measured gaps. They were 0.91 and 0.93 eV off (root mean square). Half of the valence offsets were within 0.38 eV, but 19 missed by over 1 eV, and the worst by 3.9 eV. Sorted afterwards, those with a face that is said to be made neutral by a partly filled plane, or with a warning of a field, did no better than predicting no change, and those with a gap of over 6 eV were about 1.2 eV off. The work and the dipole are unchecked. About a fifth of the library was added after this comparison: most of its magnets, ordered alloys and semimetals, every crystal of over 24 atoms, and those with Pr, Nd or a noble gas.", "properties": {"valence offset": {"bar": "missed, with a mean error in a change of 0.92 eV, against a bar of 0.35 and 1.76 for predicting no change", "least_change_taken_as_resolved": "0.95 eV"}, "conduction offset": {"bar": "missed, with a mean error in a change of 0.70 eV, against a bar of 0.35 and 1.42 for predicting no change", "least_change_taken_as_resolved": "0.95 eV"}}}, "known_limit": "Our DFT code often warns that a k-mesh, which is shifted off Γ, lacks the crystal's symmetry. For 107 bulk crystals with that warning, the HSE06 gaps were within 0.1 eV of VASP's. Its effect on the slabs is untested.", "warnings": ["Nothing tests how far the two crystals would react in time, or whether this interface could be grown. Other faces, endings or oxygen contents can give very different values."], "substrate": {"formula": "Ag2SO4", "space_group": "Fddd", "lattice_lengths_A": [5.774, 10.155, 12.617], "face": "(111)", "cells_in_the_ending": 1, "outer_planes_before_relaxing": "Ag, O₂ at 0.8 Å, AgO₂ at 1.3 Å, S at 1.5 Å", "on_the_relaxed_bare_face": "each element's outermost atom lies at a depth of 0.0 Å for O, 0.0 Å for Ag and 0.9 Å for S", "hse06_gap_eV": 3.16, "r2scan_rvv10_gap_without_spin_orbit_coupling_eV": 1.77, "spin_orbit_coupling_included": true, "bare_ionisation_energy_eV": 6.61, "bare_electron_affinity_eV": 3.45}, "film": {"formula": "KI", "space_group": "Fm-3m", "lattice_lengths_A": [7.013, 7.013, 7.013], "face": "(100)", "cells_in_the_ending": 1, "outer_planes_before_relaxing": "KI, KI at 3.5 Å", "on_the_relaxed_bare_face": "each element's outermost atom lies at a depth of 0.0 Å for I and 0.1 Å for K", "note": "The lattice lengths are the unstrained crystal's, and the bare levels the strained film's.", "hse06_gap_eV": 4.71, "r2scan_rvv10_gap_without_spin_orbit_coupling_eV": 4.57, "spin_orbit_coupling_included": true, "bare_ionisation_energy_eV": 5.91, "bare_electron_affinity_eV": 1.2}, "fit": "5 cells of KI(100) on 3 of Ag₂SO₄(111), with [001] along [10-1], in 119.0 Å² and 228 atoms; the film is strained by −0.9% and −2.3% in the plane and +0.5% along its normal", "values": {"valence_offset_eV": 0.29, "conduction_offset_eV": 1.84, "work_of_separation_J_per_m2": 0.64, "shortest_distance_across_A": 2.68, "interface_dipole_eV": -0.41, "alignment": "staggered (type II), with the lower conduction edge in Ag₂SO₄ and the higher valence edge in KI"}, "standard_errors": {}, "definitions": {"valence_offset_eV": "The film's valence edge less the substrate's.", "conduction_offset_eV": "The film's conduction edge less the substrate's.", "work_of_separation_J_per_m2": "The energy to part the interface into two relaxed slabs, with the film still strained.", "shortest_distance_across_A": "The shortest distance between an atom of the substrate and one of the film.", "interface_dipole_eV": "How far joining raises the film's levels against the substrate's, from where a common vacuum level puts them."}, "search": ["the learned potential PET-MAD, with D3's dispersion, relaxed 32 placings, and has a work of separation of 0.65 J/m² for this one", "Ag₂SO₄ ends, before relaxing and in one cell of its face, in Ag, O₂ at 0.8 Å, AgO₂ at 1.3 Å, S at 1.5 Å", "KI ends, before relaxing and in one cell of its face, in KI, KI at 3.5 Å"], "other_endings": [], "bonding": "shortest distance across 2.68 Å (K–O, the film's atom first); contacts within 1.17 times their covalent radii and 0.7 Å of both atoms' shortest: K–O 6.7 per nm² at 2.68–3.02 Å, I–Ag 4.2 per nm² at 2.72–2.87 Å, K–Ag 2.5 per nm² at 3.22–3.53 Å, K–S 0.8 per nm² at 3.38 Å", "structure": {"cell_A": [[1.427, 6.789, 0.0], [-16.096, 6.789, 0.0], [0.0, 0.0, 50.4]], "symbols": "Ag O O Ag O O S S O O Ag O O Ag Ag O O Ag O O S S O O Ag O O Ag Ag O O Ag O O S S O O Ag O O Ag Ag O O Ag O O S S O O Ag O O Ag Ag O O Ag O O S S O O Ag O O Ag Ag O O Ag O O S S O O Ag O O Ag Ag O O Ag O O S S O O Ag O O Ag Ag O O Ag O O S S O O Ag O O Ag Ag O O Ag O O S S O O Ag O O Ag Ag O O Ag O O S S O O Ag O O Ag Ag O O Ag O O S S O O Ag O O Ag Ag O O Ag O O S S O O Ag O O Ag K I K I K I K I K I K I K I K I K I K I K I K I K I K I K I K I K I K I K I K I K I K I K I K I K I K I K I K I K I K I", "substrate_atoms": 168, "positions_from_the_learned_potential_A": [[-8.63, 8.9, 6.59], [-6.4, 9.47, 6.8], [-4.68, 7.76, 6.54], [-7.16, 4.85, 7.44], [-9.22, 11.03, 7.48], [-6.82, 7.22, 7.55], [-5.76, 8.26, 7.41], [-10.14, 4.61, 8.81], [-9.05, 5.6, 8.71], [-5.22, 8.61, 8.76], [-8.57, 7.84, 9.22], [-5.43, 5.17, 9.61], [-8.18, 10.19, 9.53], [-7.25, 3.87, 10.22], [-5.92, 7.26, 10.65], [-9.23, 7.87, 11.5], [-7.72, 5.96, 11.66], [-8.79, 10.16, 11.94], [-6.31, 9.2, 12.03], [-10.07, 5.73, 12.23], [-8.89, 6.64, 12.26], [-5.97, 9.57, 13.43], [-6.23, 3.69, 13.46], [-8.56, 7.01, 13.66], [-6.08, 6.05, 13.75], [-7.15, 10.26, 14.03], [-5.64, 8.35, 14.19], [-9.0, 8.98, 14.92], [-8.72, 5.38, 15.44], [-6.24, 6.01, 16.17], [-9.15, 10.89, 16.33], [-5.8, 8.31, 16.61], [-9.17, 7.35, 16.7], [-7.08, 3.88, 16.89], [-5.91, 4.79, 16.93], [-8.83, 7.72, 18.09], [-7.66, 8.63, 18.13], [-5.57, 5.15, 18.33], [-8.93, 4.19, 18.41], [-4.16, 8.4, 18.69], [-8.49, 6.48, 18.86], [-5.94, 7.11, 19.59], [-5.73, 3.58, 20.15], [-8.83, 4.15, 20.96], [-6.0, 8.95, 21.07], [-8.25, 6.52, 21.21], [-5.99, 5.57, 21.6], [-8.35, 8.87, 21.75], [-7.11, 9.7, 21.72], [-5.5, 5.94, 22.96], [-4.25, 6.75, 22.86], [-6.69, 10.02, 23.11], [-4.26, 9.13, 23.41], [-6.53, 6.74, 23.65], [-5.19, 4.71, 23.73], [-8.48, 5.41, 23.91], [-4.21, 2.11, 6.59], [-1.98, 2.68, 6.8], [-0.26, 0.97, 6.54], [-1.32, 4.85, 7.44], [-4.8, 4.24, 7.48], [-0.98, 7.22, 7.55], [-1.34, 1.47, 7.41], [-4.3, 4.61, 8.81], [-3.21, 5.6, 8.71], [-0.8, 1.82, 8.76], [-2.73, 7.84, 9.22], [0.41, 5.17, 9.61], [-3.76, 3.4, 9.53], [-1.41, 3.87, 10.22], [-0.08, 7.26, 10.65], [-3.39, 7.87, 11.5], [-1.88, 5.96, 11.66], [-4.37, 3.37, 11.94], [-1.9, 2.42, 12.03], [-4.22, 5.73, 12.23], [-3.05, 6.64, 12.26], [-1.56, 2.78, 13.43], [-0.39, 3.69, 13.46], [-2.72, 7.01, 13.66], [-0.24, 6.05, 13.75], [-2.73, 3.47, 14.03], [-1.22, 1.56, 14.19], [-4.59, 2.19, 14.92], [-2.88, 5.38, 15.44], [-0.4, 6.01, 16.17], [-4.74, 4.1, 16.33], [-1.39, 1.52, 16.61], [-3.32, 7.35, 16.7], [-1.24, 3.88, 16.89], [-0.07, 4.79, 16.93], [-2.99, 7.72, 18.09], [-3.24, 1.84, 18.13], [0.27, 5.15, 18.33], [-3.09, 4.19, 18.41], [0.26, 1.61, 18.69], [-2.66, 6.48, 18.85], [-0.17, 7.1, 19.57], [0.27, 3.54, 20.1], [-3.27, 4.25, 20.9], [-1.78, 2.33, 20.74], [-2.55, 6.53, 21.22], [-0.27, 5.49, 21.44], [-4.08, 2.08, 21.56], [-2.88, 2.96, 21.53], [0.23, 5.93, 22.78], [-0.05, 0.09, 22.6], [-2.38, 3.18, 22.91], [-0.12, 2.51, 22.8], [-0.84, 6.66, 23.48], [0.68, 4.75, 23.54], [-2.66, 5.23, 24.04], [-14.47, 8.9, 6.59], [-12.24, 9.47, 6.8], [-10.52, 7.76, 6.54], [-11.57, 11.64, 7.44], [-15.06, 11.03, 7.48], [-12.66, 7.22, 7.55], [-11.6, 8.26, 7.41], [-14.56, 11.4, 8.81], [-13.46, 12.39, 8.71], [-11.06, 8.61, 8.76], [-14.42, 7.84, 9.22], [-11.27, 5.17, 9.61], [-14.02, 10.19, 9.53], [-11.67, 10.66, 10.22], [-11.77, 7.26, 10.65], [-15.07, 7.87, 11.5], [-13.56, 5.96, 11.66], [-14.63, 10.16, 11.94], [-12.15, 9.2, 12.03], [-14.48, 12.52, 12.23], [-14.74, 6.64, 12.26], [-11.81, 9.57, 13.43], [-10.64, 10.48, 13.46], [-14.4, 7.01, 13.66], [-11.92, 6.05, 13.75], [-12.99, 10.26, 14.03], [-11.48, 8.35, 14.19], [-14.84, 8.98, 14.92], [-13.14, 12.17, 15.44], [-12.09, 6.01, 16.17], [-14.99, 10.89, 16.33], [-11.64, 8.31, 16.61], [-15.01, 7.35, 16.7], [-11.49, 10.67, 16.89], [-10.32, 11.58, 16.93], [-14.67, 7.72, 18.09], [-13.5, 8.63, 18.13], [-11.41, 5.15, 18.33], [-13.35, 10.98, 18.41], [-10.0, 8.4, 18.69], [-14.33, 6.48, 18.85], [-11.81, 7.22, 19.62], [-9.9, 10.35, 20.18], [-13.41, 11.04, 20.91], [-11.82, 9.2, 21.17], [-14.19, 6.6, 21.19], [-11.85, 5.63, 21.44], [-14.15, 8.9, 21.77], [-13.01, 9.87, 21.75], [-11.32, 6.03, 22.78], [-10.12, 6.9, 22.62], [-12.71, 10.31, 23.13], [-10.31, 9.26, 23.35], [-12.33, 6.8, 23.53], [-10.93, 4.81, 23.54], [-12.92, 12.54, 23.89], [-15.02, 6.79, 43.79], [-14.31, 10.18, 43.86], [-14.3, 10.18, 40.34], [-15.02, 6.79, 40.31], [-15.03, 6.78, 36.81], [-14.31, 10.18, 36.81], [-14.31, 10.18, 33.29], [-15.03, 6.78, 33.29], [-15.03, 6.76, 29.81], [-14.29, 10.16, 29.68], [-14.23, 10.11, 25.59], [-15.01, 6.8, 26.37], [-1.57, 4.07, 43.79], [-0.86, 7.47, 43.86], [-0.86, 7.47, 40.34], [-1.57, 4.07, 40.31], [-1.58, 4.07, 36.81], [-0.87, 7.46, 36.81], [-0.87, 7.46, 33.29], [-1.58, 4.07, 33.29], [-1.54, 4.1, 29.81], [-0.87, 7.51, 29.72], [-0.81, 7.56, 26.0], [-1.6, 4.14, 26.4], [-8.3, 5.43, 43.79], [-7.58, 8.82, 43.86], [-7.58, 8.82, 40.34], [-8.29, 5.43, 40.31], [-8.3, 5.42, 36.81], [-7.59, 8.82, 36.81], [-7.59, 8.82, 33.29], [-8.3, 5.42, 33.29], [-8.32, 5.41, 29.93], [-7.57, 8.79, 29.79], [-7.45, 8.65, 25.33], [-8.38, 5.28, 26.64], [-4.22, 8.14, 43.79], [-4.94, 4.75, 43.86], [-4.93, 4.75, 40.34], [-4.22, 8.15, 40.31], [-4.23, 8.14, 36.81], [-4.94, 4.75, 36.81], [-4.94, 4.75, 33.29], [-4.23, 8.14, 33.29], [-4.23, 8.21, 29.74], [-4.91, 4.8, 29.84], [-5.05, 4.95, 26.39], [-4.12, 8.34, 26.19], [-10.95, 9.5, 43.79], [-11.66, 6.11, 43.86], [-11.66, 6.11, 40.34], [-10.94, 9.5, 40.31], [-10.95, 9.5, 36.81], [-11.66, 6.1, 36.81], [-11.66, 6.1, 33.29], [-10.95, 9.5, 33.29], [-10.92, 9.45, 29.68], [-11.69, 6.06, 29.77], [-11.64, 5.95, 26.11], [-10.8, 9.3, 26.15]], "relaxed_positions_A": [[-8.63, 8.9, 6.59], [-6.4, 9.47, 6.8], [-4.68, 7.76, 6.54], [-7.16, 4.85, 7.44], [-9.22, 11.03, 7.48], [-6.82, 7.22, 7.55], [-5.76, 8.26, 7.41], [-10.14, 4.61, 8.81], [-9.05, 5.6, 8.71], [-5.22, 8.61, 8.76], [-8.57, 7.84, 9.22], [-5.43, 5.17, 9.61], [-8.18, 10.19, 9.53], [-7.25, 3.87, 10.22], [-5.92, 7.26, 10.65], [-9.23, 7.87, 11.5], [-7.72, 5.96, 11.66], [-8.79, 10.16, 11.94], [-6.31, 9.2, 12.03], [-10.07, 5.73, 12.23], [-8.89, 6.64, 12.26], [-5.97, 9.57, 13.43], [-6.23, 3.69, 13.46], [-8.56, 7.01, 13.66], [-6.08, 6.05, 13.75], [-7.15, 10.26, 14.03], [-5.64, 8.35, 14.19], [-9.0, 8.98, 14.92], [-8.72, 5.38, 15.44], [-6.24, 6.01, 16.17], [-9.15, 10.89, 16.33], [-5.8, 8.31, 16.61], [-9.17, 7.35, 16.7], [-7.08, 3.88, 16.89], [-5.91, 4.79, 16.93], [-8.83, 7.72, 18.09], [-7.66, 8.63, 18.13], [-5.57, 5.15, 18.33], [-8.93, 4.19, 18.41], [-4.16, 8.4, 18.69], [-8.49, 6.48, 18.85], [-5.95, 7.09, 19.58], [-5.69, 3.56, 20.16], [-8.82, 4.17, 20.93], [-6.02, 8.95, 21.01], [-8.26, 6.53, 21.22], [-6.0, 5.54, 21.55], [-8.37, 8.89, 21.7], [-7.12, 9.7, 21.68], [-5.53, 5.94, 22.91], [-4.28, 6.75, 22.81], [-6.68, 10.01, 23.07], [-4.29, 9.15, 23.39], [-6.58, 6.76, 23.56], [-5.23, 4.73, 23.72], [-8.5, 5.37, 23.91], [-4.21, 2.11, 6.59], [-1.98, 2.68, 6.8], [-0.26, 0.97, 6.54], [-1.32, 4.85, 7.44], [-4.8, 4.24, 7.48], [-0.98, 7.22, 7.55], [-1.34, 1.47, 7.41], [-4.3, 4.61, 8.81], [-3.21, 5.6, 8.71], [-0.8, 1.82, 8.76], [-2.73, 7.84, 9.22], [0.41, 5.17, 9.61], [-3.76, 3.4, 9.53], [-1.41, 3.87, 10.22], [-0.08, 7.26, 10.65], [-3.39, 7.87, 11.5], [-1.88, 5.96, 11.66], [-4.37, 3.37, 11.94], [-1.9, 2.42, 12.03], [-4.22, 5.73, 12.23], [-3.05, 6.64, 12.26], [-1.56, 2.78, 13.43], [-0.39, 3.69, 13.46], [-2.72, 7.01, 13.66], [-0.24, 6.05, 13.75], [-2.73, 3.47, 14.03], [-1.22, 1.56, 14.19], [-4.59, 2.19, 14.92], [-2.88, 5.38, 15.44], [-0.4, 6.01, 16.17], [-4.74, 4.1, 16.33], [-1.39, 1.52, 16.61], [-3.32, 7.35, 16.7], [-1.24, 3.88, 16.89], [-0.07, 4.79, 16.93], [-2.99, 7.72, 18.09], [-3.24, 1.84, 18.13], [0.27, 5.15, 18.33], [-3.09, 4.19, 18.41], [0.26, 1.61, 18.69], [-2.65, 6.48, 18.85], [-0.17, 7.1, 19.56], [0.26, 3.53, 20.12], [-3.23, 4.24, 20.88], [-1.76, 2.3, 20.77], [-2.55, 6.53, 21.23], [-0.27, 5.49, 21.42], [-4.07, 2.09, 21.56], [-2.86, 2.96, 21.53], [0.23, 5.92, 22.76], [-0.05, 0.08, 22.59], [-2.37, 3.2, 22.92], [-0.11, 2.48, 22.87], [-0.85, 6.64, 23.47], [0.68, 4.72, 23.51], [-2.71, 5.25, 24.07], [-14.47, 8.9, 6.59], [-12.24, 9.47, 6.8], [-10.52, 7.76, 6.54], [-11.57, 11.64, 7.44], [-15.06, 11.03, 7.48], [-12.66, 7.22, 7.55], [-11.6, 8.26, 7.41], [-14.56, 11.4, 8.81], [-13.46, 12.39, 8.71], [-11.06, 8.61, 8.76], [-14.42, 7.84, 9.22], [-11.27, 5.17, 9.61], [-14.02, 10.19, 9.53], [-11.67, 10.66, 10.22], [-11.77, 7.26, 10.65], [-15.07, 7.87, 11.5], [-13.56, 5.96, 11.66], [-14.63, 10.16, 11.94], [-12.15, 9.2, 12.03], [-14.48, 12.52, 12.23], [-14.74, 6.64, 12.26], [-11.81, 9.57, 13.43], [-10.64, 10.48, 13.46], [-14.4, 7.01, 13.66], [-11.92, 6.05, 13.75], [-12.99, 10.26, 14.03], [-11.48, 8.35, 14.19], [-14.84, 8.98, 14.92], [-13.14, 12.17, 15.44], [-12.09, 6.01, 16.17], [-14.99, 10.89, 16.33], [-11.64, 8.31, 16.61], [-15.01, 7.35, 16.7], [-11.49, 10.67, 16.89], [-10.32, 11.58, 16.93], [-14.67, 7.72, 18.09], [-13.5, 8.63, 18.13], [-11.41, 5.15, 18.33], [-13.35, 10.98, 18.41], [-10.0, 8.4, 18.69], [-14.33, 6.48, 18.85], [-11.82, 7.22, 19.6], [-9.9, 10.34, 20.18], [-13.4, 11.03, 20.88], [-11.83, 9.17, 21.12], [-14.19, 6.58, 21.2], [-11.86, 5.6, 21.4], [-14.17, 8.9, 21.71], [-13.02, 9.85, 21.7], [-11.33, 6.0, 22.74], [-10.14, 6.89, 22.58], [-12.7, 10.28, 23.09], [-10.32, 9.22, 23.33], [-12.36, 6.76, 23.48], [-10.93, 4.79, 23.49], [-12.93, 12.46, 23.91], [-15.0, 6.78, 43.78], [-14.29, 10.18, 43.84], [-14.29, 10.18, 40.32], [-15.0, 6.79, 40.3], [-15.01, 6.78, 36.8], [-14.3, 10.18, 36.8], [-14.3, 10.18, 33.28], [-15.01, 6.78, 33.28], [-15.03, 6.76, 29.81], [-14.28, 10.15, 29.59], [-14.25, 10.1, 25.67], [-15.01, 6.79, 26.33], [-1.56, 4.07, 43.78], [-0.84, 7.46, 43.84], [-0.84, 7.46, 40.32], [-1.55, 4.07, 40.3], [-1.56, 4.07, 36.8], [-0.85, 7.46, 36.8], [-0.85, 7.46, 33.28], [-1.56, 4.07, 33.28], [-1.53, 4.1, 29.81], [-0.85, 7.51, 29.68], [-0.8, 7.57, 25.99], [-1.59, 4.15, 26.36], [-8.28, 5.43, 43.78], [-7.57, 8.82, 43.84], [-7.56, 8.82, 40.32], [-8.28, 5.43, 40.3], [-8.29, 5.42, 36.8], [-7.57, 8.82, 36.8], [-7.57, 8.82, 33.28], [-8.29, 5.42, 33.28], [-8.32, 5.41, 29.94], [-7.56, 8.79, 29.74], [-7.44, 8.64, 25.33], [-8.37, 5.28, 26.63], [-4.21, 8.14, 43.78], [-4.92, 4.75, 43.84], [-4.92, 4.75, 40.32], [-4.2, 8.14, 40.3], [-4.21, 8.14, 36.8], [-4.92, 4.74, 36.8], [-4.92, 4.74, 33.28], [-4.21, 8.14, 33.28], [-4.22, 8.2, 29.73], [-4.91, 4.8, 29.83], [-5.05, 4.87, 26.4], [-4.11, 8.26, 26.11], [-10.93, 9.5, 43.78], [-11.64, 6.11, 43.84], [-11.64, 6.11, 40.32], [-10.93, 9.5, 40.3], [-10.93, 9.5, 36.8], [-11.65, 6.1, 36.8], [-11.65, 6.1, 33.28], [-10.93, 9.5, 33.28], [-10.91, 9.44, 29.69], [-11.69, 6.06, 29.73], [-11.64, 5.95, 26.1], [-10.81, 9.31, 26.11]], "largest_force_eV_per_A": 0.071}, "run_times": ["structure search with the learned potential PET-MAD and D3 (228 atoms): 658 s on 16 vCPUs (Intel Xeon).", "r²SCAN+rVV10 potentials and edges of a bulk crystal in our DFT code, 2 runs (2 to 14 atoms): 4 to 7 s each on 16 vCPUs (AMD EPYC).", "HSE06 band edges of a bulk crystal in our DFT code, 2 runs (2 to 14 atoms): 7 to 24 s each on 16 vCPUs (AMD EPYC).", "r²SCAN+rVV10 relaxation of a slab in our DFT code, 3 runs (60 to 228 atoms): 51 to 1,353 s each on 16 vCPUs (Intel Xeon).", "r²SCAN+rVV10 single point of a slab in our DFT code, 3 runs (60 to 228 atoms): 41 to 952 s each on 16 vCPUs (Intel Xeon)."]}